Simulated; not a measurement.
{"material": "perovskite SrTiO₃ with 2 La for Sr and 2 Ga for Ti in 8 formula units, with its cations in a quasi-random order, stress-free", "wanted": "its energy against competing phases", "series": ["perovskite SrTiO₃ with 2 La for Sr and 2 M for Ti in 8 formula units, with its cations in a quasi-random order, stress-free: M changes", "perovskite SrTiO₃ with 2 La for Sr in 8 formula units, made neutral, with its cations in a quasi-random order, stress-free: what makes it neutral changes", "perovskite SrTiO₃ with n times 1 La for Sr and 1 Ga for Ti, with its cations in a quasi-random order, stress-free: the share changes", "perovskite ATiO₃ with 2 La for A and 2 Ga for Ti in 8 formula units, with its cations in a quasi-random order, stress-free: A changes"], "method": "Plane-wave PAW DFT in VASP 6.6.1 (a patched build, r10), at 0 K and without spin, in a neutral periodic cell, Sr₆La₂Ti₆Ga₂O₂₄. It has a cutoff of 600 eV, mostly the GW potentials, a correction for Pulay stress, and 8 k-points, moved a quarter of a step off Γ. Its cations' order is the one in that cell whose pair correlations are nearest to a random alloy's. The learned potential PET-MAD searched for distortions from 34 shaken starts, and PBEsol relaxed its lowest 2 minima and went on from the lowest. As the cell repeats, its added La and Ga atoms form endless rows of sites under 4 Å apart. Each functional relaxed the atoms and the lattice itself, and went on downhill wherever a vibration at Γ was unstable, alone or with a strain, whose stiffness was taken from the learned potential. So only distortions with this cell's period were tried. Each other phase has its own search and relaxations, in a cell and on a k-mesh of its own. HSE06's energies are for the r²SCAN+rVV10 structures, as PBEsol's on a fine k-mesh plus the hybrid's change from it on a coarse one.", "definitions": "A formula unit is that of the undoped host, SrTiO₃, with its share of any added or missing atoms. Energies have no zero-point or thermal part, and no surfaces. A cell's framework is the bonds of the cations on Ti's sites, up to 1.3 times each one's mean length. The cell counts as its phase while it keeps most of the ideal framework's bonds, gains few others, and keeps roughly its shape, so it may be tilted, distorted, or rebuilt around a dopant. Coordinations are Hoppe's effective ones. Other compounds of these elements, which weren't tried, may lie lower.", "known_errors": ["These energies have no check against measurements for such oxides.", "In four cases, finer k-meshes moved these energies by up to 1.5 meV per formula unit (6% of that difference), and HSE06's by up to 4 meV (1% of that one).", "A doped cell is one arrangement, and not an average over them. So the arrangement, and the cell's shape, can decide the sign of a change, and of a trend with the share.", "The learned potential slightly favours polar forms. Of the first 135 cells that were searched again from another seed, two ended lower, by 1 and 4 meV per formula unit. "], "a_formula_unit_could_split_into": {"perovskite SrTiO₃": 0.75, "perovskite LaGaO₃": 0.25}, "its energy over the compounds into which it could split, in meV per formula unit": {"r²SCAN+rVV10": 7.9, "PBEsol": 6.1, "LDA": -0.1, "HSE06": 13.1, "methods_agree_on_the_sign": "too close to tell"}, "each_phase_in_r²SCAN+rVV10": {"perovskite": {"space_group": "Amm2", "a_b_c_A": [3.879, 3.899, 3.899], "volume_per_formula_unit_A3": 58.96, "mean_bond_A_and_coordination": {"La": [2.656, 10.7], "Sr": [2.726, 11.0], "Ti": [1.95, 6.0], "Ga": [1.971, 6.0]}, "framework's_bonds": {"ideal": 48, "lost": 0, "new": 0}, "largest_shift_from_an_ideal_site_A": 0.35, "HSE06_gap_eV": 3.56}, "perovskite SrTiO₃": {"space_group": "Cc", "a_b_c_A": [3.899, 3.899, 3.894], "volume_per_formula_unit_A3": 59.2, "mean_bond_A_and_coordination": {"Sr": [2.743, 11.7], "Ti": [1.949, 5.9]}, "framework's_bonds": {"ideal": 24, "lost": 0, "new": 0}, "largest_shift_from_an_ideal_site_A": 0.13, "HSE06_gap_eV": 3.49}, "perovskite LaGaO₃": {"space_group": "Pnma", "a_b_c_A": [3.891, 3.891, 3.883], "volume_per_formula_unit_A3": 58.8, "mean_bond_A_and_coordination": {"La": [2.592, 8.6], "Ga": [1.977, 6.0]}, "framework's_bonds": {"ideal": 24, "lost": 0, "new": 0}, "largest_shift_from_an_ideal_site_A": 0.39, "HSE06_gap_eV": 5.5}}, "run_times": ["a search with the learned potential PET-MAD, 3 runs (20 to 40 atoms): 95 to 351 s each on 16 vCPUs (AMD EPYC).", "PBEsol relaxation in VASP, 3 runs (40 atoms): 256 to 573 s each on 32 vCPUs (AMD EPYC, Intel Xeon).", "PBEsol forces on displaced atoms in VASP, 8 runs (40 atoms): 1,040 to 1,948 s each on 32 vCPUs (AMD EPYC, Intel Xeon).", "r²SCAN+rVV10 relaxation in VASP (40 atoms): 1,578 s on 32 vCPUs (AMD EPYC).", "PBEsol permittivity and Born charges by perturbation theory in VASP, 2 runs (40 atoms): 2,764 to 2,784 s each on 32 vCPUs (Intel Xeon).", "r²SCAN+rVV10 forces on displaced atoms in VASP, 4 runs (40 atoms): 1,429 to 1,843 s each on 32 vCPUs (AMD EPYC).", "r²SCAN+rVV10 forces on a crystal that slides across the grid in VASP, 4 runs (20 to 40 atoms): 327 to 3,187 s each on 16 vCPUs (AMD EPYC, Intel Xeon).", "r²SCAN+rVV10 relaxation under constant forces in VASP, 2 runs (40 atoms): 1,887 to 2,384 s each on 32 vCPUs (AMD EPYC, Intel Xeon).", "r²SCAN+rVV10 levels on a fine mesh in VASP (40 atoms): 992 s on 32 vCPUs (AMD EPYC).", "PBEsol relaxation under constant forces in VASP, 2 runs (40 atoms): 656 to 707 s each on 32 vCPUs (AMD EPYC, Intel Xeon).", "PBEsol levels on a fine mesh in VASP, 2 runs (40 atoms): 607 to 696 s each on 32 vCPUs (AMD EPYC).", "LDA relaxation in VASP (40 atoms): 874 s on 32 vCPUs (AMD EPYC).", "LDA forces on displaced atoms in VASP, 2 runs (40 atoms): 368 to 1,275 s each on 32 vCPUs (AMD EPYC, Intel Xeon).", "LDA permittivity and Born charges by perturbation theory in VASP (40 atoms): 2,257 s on 32 vCPUs (AMD EPYC).", "LDA relaxation under constant forces in VASP (40 atoms): 399 s on 32 vCPUs (Intel Xeon).", "LDA levels on a fine mesh in VASP (40 atoms): 603 s on 32 vCPUs (AMD EPYC).", "HSE06 single point in VASP, 3 runs (20 to 40 atoms): 371 to 1,508 s each on 32 vCPUs (AMD EPYC).", "dielectric-dependent hybrid single point in VASP (40 atoms): 1,249 s on 32 vCPUs (AMD EPYC).", "PBEsol relaxation in VASP, 5 runs (20 atoms): 125 to 456 s each on 16 vCPUs (AMD EPYC).", "PBEsol forces on displaced atoms in VASP, 4 runs (20 atoms): 699 to 1,289 s each on 16 vCPUs (AMD EPYC).", "r²SCAN+rVV10 relaxation in VASP, 3 runs (20 atoms): 293 to 1,291 s each on 16 vCPUs (AMD EPYC).", "PBEsol permittivity and Born charges by perturbation theory in VASP, 2 runs (20 atoms): 640 to 1,308 s each on 16 vCPUs (AMD EPYC).", "r²SCAN+rVV10 forces on displaced atoms in VASP, 6 runs (20 atoms): 593 to 1,835 s each on 16 vCPUs (AMD EPYC).", "LDA relaxation in VASP, 2 runs (20 atoms): 128 to 856 s each on 16 vCPUs (AMD EPYC).", "LDA forces on displaced atoms in VASP, 4 runs (20 atoms): 135 to 422 s each on 16 vCPUs (AMD EPYC, Intel Xeon).", "PBEsol levels on a fine mesh in VASP, 2 runs (20 atoms): 176 to 323 s each on 16 vCPUs (AMD EPYC)."]}